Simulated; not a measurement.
{"series": "Single impacts of He at 25 eV on monoclinic HfO₂(-111), along the normal, aimed at a point 0.1 Å from the highest atom of the first element in the host's formula", "what_changes": "the surface's ending or coverage, and with it the atoms at the aim", "about": "These values are gathered from the members' own records, and the series may have further members that aren't given here. A pair of members is compared in the methods that have both. The methods disagree on it if two put it in opposite orders, each by more than any stated margin, and it's otherwise too close to tell if one is within that margin. Signs are counted likewise. A percentage is null where the mean size is within the margin. Agreement between methods doesn't show that they're right.", "quantities": [{"quantity": "the share of its energy that the projectile takes away, in %", "methods_and_checks": ["Each value is from one trajectory of a neutral atom into a slab at rest, by Born–Oppenheimer dynamics in VASP in the functional that is named. It hasn't been checked against measurements. The periodic cells are small, which can change what leaves and the damage. Such cells were tested against much larger ones with Ar, on a learned potential. Where either cell lost an atom off its top, both lost as many in about 70%. The counts of broken bonds differed by 28% of their mean. Bonds are judged by distance."], "members": [{"member": "bare monoclinic HfO₂(-111)", "note": "In r²SCAN: The He is reflected, and keeps 22.97 eV (91.9% of its energy). Nothing else leaves within 96 fs. No bond is left broken or new.", "r²SCAN": 91.9}, {"member": "fluorinated monoclinic HfO₂(-111), with 18.3 F per nm²", "note": "In r²SCAN: The He is reflected, and keeps 17.70 eV (70.8% of its energy). Nothing else leaves within 113 fs. No bond is left broken or new.", "r²SCAN": 70.8}]}, {"quantity": "the projectile's greatest depth beneath the top layer of Hf atoms, in Å", "methods_and_checks": ["Each value is from one trajectory of a neutral atom into a slab at rest, by Born–Oppenheimer dynamics in VASP in the functional that is named. It hasn't been checked against measurements. That layer's height is the one above which the slab at rest has about one such atom per 30 Å²."], "members": [{"member": "bare monoclinic HfO₂(-111)", "note": "Its highest Hf, which is bonded to 6 O, lies 0.3 Å above that layer, and its highest atom of any kind 1.2 Å.", "r²SCAN": -1.28}, {"member": "fluorinated monoclinic HfO₂(-111), with 18.3 F per nm²", "note": "Its highest Hf, which is bonded to 3 O and 5 F, lies 0.3 Å above that layer, and its highest atom of any kind 2.1 Å.", "r²SCAN": -1.89}]}, {"quantity": "the greatest kinetic energy of any of the slab's atoms, in eV", "methods_and_checks": ["Each value is from one trajectory of a neutral atom into a slab at rest, by Born–Oppenheimer dynamics in VASP in the functional that is named. It hasn't been checked against measurements."], "members": [{"member": "bare monoclinic HfO₂(-111)", "r²SCAN": 2.01}, {"member": "fluorinated monoclinic HfO₂(-111), with 18.3 F per nm²", "r²SCAN": 6.14}]}, {"quantity": "the potential energy at the step with the greatest force on the projectile, in eV", "methods_and_checks": ["Single points in VASP on structures from one r²SCAN trajectory for each member, counted from the slab at rest and the projectile far away. All the methods share those structures, and what an impact leaves is partly chance, so their agreement doesn't make a jump between members a trend. No such energy has been checked against a measurement."], "members": [{"member": "bare monoclinic HfO₂(-111)", "r²SCAN": 24.47, "r²SCAN+rVV10": 24.43, "PBEsol": 23.99, "RPBE": 24.84}, {"member": "fluorinated monoclinic HfO₂(-111), with 18.3 F per nm²", "r²SCAN": 14.4, "r²SCAN+rVV10": 14.36, "PBEsol": 13.7, "RPBE": 14.36}], "agreement": {"margin": 0.2, "all methods": {"on_each_member's_sign": {"agree": 2, "disagree": 0}, "on_each_pair's_order": {"agree": 1, "disagree": 0}}, "r²SCAN+rVV10 against r²SCAN": {"on_each_member's_sign": {"agree": 2, "disagree": 0}, "on_each_pair's_order": {"agree": 1, "disagree": 0}, "mean_difference": -0.04, "mean_absolute_difference_as_percent_of_the_mean_size": 0.2, "mean_absolute_difference_in_changes_between_members_as_percent_of_their_mean_size": 0.0}, "PBEsol against r²SCAN": {"on_each_member's_sign": {"agree": 2, "disagree": 0}, "on_each_pair's_order": {"agree": 1, "disagree": 0}, "mean_difference": -0.59, "mean_absolute_difference_as_percent_of_the_mean_size": 3.0, "mean_absolute_difference_in_changes_between_members_as_percent_of_their_mean_size": 2.2}, "RPBE against r²SCAN": {"on_each_member's_sign": {"agree": 2, "disagree": 0}, "on_each_pair's_order": {"agree": 1, "disagree": 0}, "mean_difference": 0.165, "mean_absolute_difference_as_percent_of_the_mean_size": 1.1, "mean_absolute_difference_in_changes_between_members_as_percent_of_their_mean_size": 4.1}}}]}